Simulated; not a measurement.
{"series": "The cleavage of fcc crystals on (1 1 1), with Te on their sites, 1 in 4 cells", "what_changes": "the crystal", "about": "These values are gathered from the members' own records, and the series may have further members that aren't given here. A pair of members is compared in the methods that have both. The methods disagree on it if two put it in opposite orders, each by more than any stated margin, and it's otherwise too close to tell if one is within that margin. Signs are counted likewise. A percentage is null where the mean size is within the margin. Agreement between methods doesn't show that they're right.", "quantities": [{"quantity": "the change in the relaxed work of separation, in eV for each guest", "methods_and_checks": ["The work of separation is the energy to part the crystal at a cut, per unit area, and so is the sum of the two new faces' energies. The rigid one moves the two sides apart with no atom relaxed, and the traction is its slope with the opening. The relaxed work's change for each guest is the guest's energy on the new face less that in the crystal, which is the segregation energy in Rice and Wang's theory of embrittlement. A negative one weakens the crystal. The number of guests is fixed, as in a fast fracture, and every cell is neutral. r²SCAN relaxed a member in VASP 6.6.1 (a patched build), and any other functional is a single point on its structures, strained to its own lattice but for HSE06 and r²SCAN+rVV10. On the cases calculated so far, the main method missed its check against published measurements, most of them taken from abstracts or at second hand: against solutes' measured enthalpies of segregation to elements' surfaces, the sign was right in 63 of 69. The size was off by 85% (0.33 eV) at the median of 30, and typically 1.7 times the measured one, and the order was right in 87% of the pairs whose measurements differ by over 30%."], "members": [{"member": "Al", "note": "The parted crystal is nearly as low as the guests' form in the crystal, or lower. So that form is probably only metastable, and a crack with the guests on its faces, which wasn't searched, may lie lower.", "r2SCAN": -2.62, "PBEsol": -1.9, "RPBE": -2.21, "r2SCAN+rVV10": -2.53}, {"member": "Cu", "r2SCAN": -2.93, "PBEsol": -2.59, "RPBE": -2.29, "r2SCAN+rVV10": -2.93}, {"member": "Rh", "r2SCAN": -2.0, "PBEsol": -1.89, "RPBE": -1.76, "r2SCAN+rVV10": -2.02}, {"member": "Ir", "r2SCAN": -3.33, "PBEsol": -3.04, "RPBE": -2.99, "r2SCAN+rVV10": -3.36}], "agreement": {"margin": 0.03, "all methods": {"on_each_member's_sign": {"agree": 4, "disagree": 0}, "on_each_pair's_order": {"agree": 5, "disagree": 0, "too_close_to_tell": 1}}, "PBEsol against r2SCAN": {"on_each_member's_sign": {"agree": 4, "disagree": 0}, "on_each_pair's_order": {"agree": 5, "disagree": 0, "too_close_to_tell": 1}, "mean_difference": 0.365, "mean_absolute_difference_as_percent_of_the_mean_size": 13.4, "mean_absolute_difference_in_changes_between_members_as_percent_of_their_mean_size": 43.7}, "RPBE against r2SCAN": {"on_each_member's_sign": {"agree": 4, "disagree": 0}, "on_each_pair's_order": {"agree": 6, "disagree": 0}, "mean_difference": 0.408, "mean_absolute_difference_as_percent_of_the_mean_size": 15.0, "mean_absolute_difference_in_changes_between_members_as_percent_of_their_mean_size": 29.5}, "r2SCAN+rVV10 against r2SCAN": {"on_each_member's_sign": {"agree": 4, "disagree": 0}, "on_each_pair's_order": {"agree": 6, "disagree": 0}, "mean_difference": 0.01, "mean_absolute_difference_as_percent_of_the_mean_size": 1.3, "mean_absolute_difference_in_changes_between_members_as_percent_of_their_mean_size": 8.8}}}, {"quantity": "the change in the peak of the rigid traction, in per cent", "methods_and_checks": ["The work of separation is the energy to part the crystal at a cut, per unit area, and so is the sum of the two new faces' energies. The rigid one moves the two sides apart with no atom relaxed, and the traction is its slope with the opening. The relaxed work's change for each guest is the guest's energy on the new face less that in the crystal, which is the segregation energy in Rice and Wang's theory of embrittlement. A negative one weakens the crystal. The number of guests is fixed, as in a fast fracture, and every cell is neutral. r²SCAN relaxed a member in VASP 6.6.1 (a patched build), and any other functional is a single point on its structures, strained to its own lattice but for HSE06 and r²SCAN+rVV10. On the cases calculated so far, the main method missed its check against published measurements, most of them taken from abstracts or at second hand: against solutes' measured enthalpies of segregation to elements' surfaces, the sign was right in 63 of 69. The size was off by 85% (0.33 eV) at the median of 30, and typically 1.7 times the measured one, and the order was right in 87% of the pairs whose measurements differ by over 30%."], "members": [{"member": "Al", "note": "The parted crystal is nearly as low as the guests' form in the crystal, or lower. So that form is probably only metastable, and a crack with the guests on its faces, which wasn't searched, may lie lower.", "r2SCAN": -39.8, "PBEsol": -30.1, "RPBE": -35.6, "r2SCAN+rVV10": -37.8}, {"member": "Cu", "r2SCAN": -42.3, "PBEsol": -36.2, "RPBE": -40.1, "r2SCAN+rVV10": -39.2}, {"member": "Rh", "r2SCAN": -25.8, "PBEsol": -24.2, "RPBE": -26.1, "r2SCAN+rVV10": -24.5}, {"member": "Ir", "r2SCAN": -28.7, "PBEsol": -26.7, "RPBE": -28.8, "r2SCAN+rVV10": -27.4}], "agreement": {"margin": 1.0, "all methods": {"on_each_member's_sign": {"agree": 4, "disagree": 0}, "on_each_pair's_order": {"agree": 6, "disagree": 0}}, "PBEsol against r2SCAN": {"on_each_member's_sign": {"agree": 4, "disagree": 0}, "on_each_pair's_order": {"agree": 6, "disagree": 0}, "mean_difference": 4.85, "mean_absolute_difference_as_percent_of_the_mean_size": 14.2, "mean_absolute_difference_in_changes_between_members_as_percent_of_their_mean_size": 46.9}, "RPBE against r2SCAN": {"on_each_member's_sign": {"agree": 4, "disagree": 0}, "on_each_pair's_order": {"agree": 6, "disagree": 0}, "mean_difference": 1.5, "mean_absolute_difference_as_percent_of_the_mean_size": 5.0, "mean_absolute_difference_in_changes_between_members_as_percent_of_their_mean_size": 26.1}, "r2SCAN+rVV10 against r2SCAN": {"on_each_member's_sign": {"agree": 4, "disagree": 0}, "on_each_pair's_order": {"agree": 6, "disagree": 0}, "mean_difference": 1.92, "mean_absolute_difference_as_percent_of_the_mean_size": 5.6, "mean_absolute_difference_in_changes_between_members_as_percent_of_their_mean_size": 10.1}}}]}